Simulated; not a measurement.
{"property": "local vibrational modes of a defect", "host": "β-Si₃N₄", "formula": "Si3N4", "defect": "Si on a site of N paired with a vacancy of N", "symbol": "Si_N–v_N", "charge": "+2", "space_group_of_the_host": "P6_3/m", "series": ["Local modes of Si on a site of N paired with another defect, in β-Si₃N₄", "Local modes of Si_N–v_N in β-Si₃N₄, by charge", "Local modes of Si_N–v_N(+2) across hosts"], "method": "Every value is calculated by DFT, and not measured, in the plane-wave PAW program VASP 6.6.1, and is in the meta-GGA r²SCAN unless it's under another method's name. The cell has 84 sites, on the lattice of r²SCAN in our DFT code, with one mean-value k-point, a cutoff of 500 eV and the PAW files N_GW_new and Si. Its charge has a uniform background, and its forces no correction for that. Each run began with a rough one in PBEsol, from neutral atoms, whose mismatch in charge can set off a BRMIX warning there. The form and spin that it starts from were the lowest at this charge in HSE06, in a search of many sites, shapes and spins in our DFT code, on an earlier build, in which this charge is stable for some Fermi levels. That leaves out states whose carrier spreads into the host's bands. Such a search misses a lower form in about 4% of cases. r²SCAN relaxed that start, and moved the light atom (Si#1) by ±0.02 Å along three axes. The other force constants began as the perfect supercell's in r²SCAN, with guessed springs for new bonds. Those that a local mode needs were then calculated, by further moves along it, until at least 95% of it lay along calculated moves. That analysis is by our own code. To compare methods, the screened hybrid HSE06 and the GGAs PBEsol and RPBE were each set to relax the defect in that cell, and to move one light atom there along its stiffest axis. All keep that one lattice. Each method's own would change its values. There is no dispersion term, spin–orbit coupling, temperature or zero-point expansion of the lattice.", "lab_check": "For modes of heavier atoms, r²SCAN passed a check against 45 measured lines in semiconductors, with none in an oxide. It found no mode for one. Its harmonic values of the rest were 2.0% off on average and 9% at worst, and its changes between defects in one host were 8% off, with the right sign in 269 of the 270 that were over 3%. HSE06 was about 2% off, and PBEsol and RPBE 3 to 4% too low. Over both H and heavier atoms, 45 isotope shifts were 4.6% off. Most of the measured lines were read in abstracts, reviews and tables, and no mode in a gap of the host's bands was among them.", "known_error": "In 95 defects in oxides, nitrides and other crystals with wide gaps, a cell of about twice this size changed local modes by 0.5% on average and 2.6% at most, but for one that relaxed otherwise. A 2×2×2 k-mesh changed those of about 120 defects by 0.2% on average and 3% at most. Harder PAW files at 950 eV changed 115 defects' modes by 0.5% on average and 7% at most. Moving every atom changed three defects' by at most 0.2%. A mode near a band's edge can count as local in one cell and not in another, and one can be missed if it's weakly localised, above all in a gap, or if it lies mostly on a displaced neighbour. Under 1,000 cm⁻¹ HSE06's values, which come from its forces, are now and then rough. ", "definitions": "A local mode here lies outside the perfect crystal's phonon bands (over 1% above their top, or in a gap and 2.5% clear of them), and has at least 30% of its kinetic energy on the light atoms and their neighbours. The defect's other atoms may have modes of their own, which are given apart, and only where they were calculated and lie over 2% above the bands. The point group is that of the atoms within about 3 Å of the defect, to 0.05 Å. Modes that it makes degenerate are given as one, at their mean, since the cell's shape and its k-points can split them, and can lower the point group too. Wavenumbers are harmonic unless they're called anharmonic, and are for each element's commonest isotope. Whether a mode shows in infrared absorption or Raman scattering isn't calculated. A light atom's force constants and own wavenumbers are with every other atom held, along its three principal axes, and aren't lines of a spectrum. Its quartiles are those of the wavenumbers among which its kinetic energy along that axis is shared once all atoms move. Inside the host's bands these are rough, since they rest mostly on the perfect crystal's force constants, and are no sharp lines. A small v is a vacancy.", "structure_in_r²SCAN": {"shape": "One Si lies 0.56 Å from a 3-fold site of N, with 1 N at 1.92 Å and 3 Si at 2.18 to 2.19 Å. A 3-fold site of N is empty, 2.56 Å from the Si. Of the host's other atoms, these have drawn together: Si–N from 3.11 to 1.95 Å.", "point_group": "C1", "atoms_Å": {"Si#1": "0.000 0.000 0.000", "N#2": "0.019 -0.035 -1.924", "Si#3": "1.935 0.849 0.534", "Si#4": "-1.746 1.256 0.376", "Si#5": "-0.188 -2.114 0.537", "Si#6": "-1.592 4.569 -0.894"}, "largest_force_left_eV/Å": 0.009}, "electrons_in_r²SCAN": {"net_spin_μB": 0, "least_gap_within_one_spin_at_the_k_point_eV": 2.9, "energies_of_other_net_spins_above_it_unrelaxed_eV": {"2 μB": 2.41}}, "top_of_the_host's_phonon_bands_in_r²SCAN": "1121 cm⁻¹, from the force constants of a perfect cell of 168 sites. Those lack the long-range field of the longest longitudinal optical waves, which may lie higher, or in a gap. Without that field a gap among the optical bands can also close, and a mode in it then isn't listed.", "local_modes": "In r²SCAN none was found about Si#1, whose motion is shared among the host's own modes, or only weakly localised.", "light_atoms_in_r²SCAN": [{"atom": "Si#1", "neighbours_Å": {"N#2": 1.925, "Si#3": 2.179, "Si#4": 2.183, "Si#5": 2.189}, "principal_axes": [{"axis": "0.97 0.24 0.04", "force_constant_eV/Å²": 30.9, "own_wavenumber_cm⁻¹": 548, "quartiles_cm⁻¹": [290, 610, 690]}, {"axis": "0.24 -0.97 0.02", "force_constant_eV/Å²": 29.9, "own_wavenumber_cm⁻¹": 539, "quartiles_cm⁻¹": [260, 600, 680]}, {"axis": "0.04 -0.01 -1.00", "force_constant_eV/Å²": 13.7, "own_wavenumber_cm⁻¹": 364, "quartiles_cm⁻¹": [220, 320, 400]}]}], "own_wavenumber_of_Si#1_along_its_stiffest_axis": {"by_method_cm⁻¹": {"r²SCAN": 548, "HSE06": 550, "PBEsol": 531, "RPBE": 538, "r²SCAN on a shifted 2×2×2 k-mesh": 548}, "methods'_range_as_%_of_their_mean": 3.5}, "bonds_by_method_Å": {"Si#1–N#2": {"r²SCAN": 1.925, "HSE06": 1.921, "PBEsol": 1.929, "RPBE": 1.936, "r²SCAN on a shifted 2×2×2 k-mesh": 1.926}}, "host_crystal": {"primitive_cell_Å": ["0.0000 0.0000 -2.9061", "3.8027 -6.5865 0.0000", "-7.6055 0.0000 0.0000"], "supercell_matrices": {"84 sites": [[2, 1, 0], [2, -1, -1], [-2, 0, -1]]}}, "run_times": ["r²SCAN relaxation, force constants and local modes, in VASP, in the small cell (83 atoms): 624 s on 16 vCPUs (Intel Xeon).", "HSE06 relaxation and displacements, in VASP, in the small cell (83 atoms): 684 s on 16 vCPUs (AMD EPYC).", "PBEsol relaxation and displacements, in VASP, in the small cell (83 atoms): 108 s on 16 vCPUs (Intel Xeon).", "RPBE relaxation and displacements, in VASP, in the small cell (83 atoms): 140 s on 16 vCPUs (Intel Xeon).", "r²SCAN relaxation and displacements, in VASP, in the small cell, on a 2×2×2 k-mesh (83 atoms): 716 s on 16 vCPUs (AMD EPYC).", "r²SCAN single point at another spin, in VASP, in the small cell (83 atoms): 90 s on 16 vCPUs (AMD EPYC)."]}